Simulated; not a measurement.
{"formula": "Li3Ge3P7", "space_group": "P2_1/m", "property": "orbital make-up of the electronic states", "method": {"name": "r²SCAN, with Löwdin's projections of the states", "program": "our DFT code", "known_error": "In our tests on 61 crystals, our DFT code and VASP agreed within 0.05 eV on a centre and 1 point on a share nine times in ten, but another choice of orbitals often changes a share by 10 to 60% of itself, and typically moves a centre by 0.1 eV, or by 0.3 for an early metal's d and 0.7 for a metal's p."}, "notes": ["Our DFT code projects the states on free atoms' orbitals, made orthogonal by Löwdin's method, and our own script averages over energy, so counts and shares are approximate.", "A shell's centre is the mean energy of the middle 80% of its filled states, over all its element's atoms, and its marks are the means around their 10% and 90% points. Its count includes its share of the bonds, so a formally empty shell has one too.", "Energies are from the valence-band top, and states are counted down to −17 eV. A shell may have gaps between its marks, so its centre is a mean and needn't be a level. Weight in a distant band can pull a mark far out, and the centre too.", "The shares of the highest filled and the lowest empty state are means over any states that are degenerate with them. Those within 0.3 eV can differ, since a flatter band nearby can outweigh that state.", "The rest of the states lies in shells that aren't named, such as most elements' outer s, or in no orbital, as between the atoms. Most metals' empty p shells aren't projected on, so their neighbours' counts and shares take in part of that weight."], "values": {"filled_shells": {"Ge 4s": {"electrons_per_atom": 1.3, "centre_eV": -9.84, "lower_mark_eV": -13.2, "upper_mark_eV": -5.4}, "Ge 4p": {"electrons_per_atom": 2.4, "centre_eV": null, "lower_mark_eV": null, "upper_mark_eV": -2.0}, "P 3p": {"electrons_per_atom": 3.7, "centre_eV": -3.13, "lower_mark_eV": -7.9, "upper_mark_eV": -0.9}}, "shares_within_0.3_eV_of_the_valence_band_top_percent": {"P 3p": 90, "Ge 4p": 3, "Ge 4s": 1, "the rest": 7}, "shares_within_0.3_eV_of_the_conduction_band_bottom_percent": {"P 3p": 52, "Ge 4s": 21, "Ge 4p": 8, "the rest": 20}, "shares_of_the_highest_filled_state_percent": {"P 3p": 92, "Ge 4p": 2, "the rest": 6}, "shares_of_the_lowest_empty_state_percent": {"P 3p": 53, "Ge 4s": 25, "Ge 4p": 5, "the rest": 17}}, "structure": {"cell": {"a": 6.51, "b": 7.405, "c": 10.884, "beta": 102.95}, "sites": [["Li", "2e", 0.1141, 0.25, 0.4767], ["Li", "2e", 0.6647, 0.25, 0.5657], ["Li", "2e", 0.7822, 0.25, 0.8428], ["Ge", "2e", 0.2457, 0.25, 0.2341], ["Ge", "4f", 0.2395, 0.0004, 0.7592], ["P", "2e", 0.1865, 0.25, 0.0132], ["P", "2e", 0.383, 0.25, 0.6839], ["P", "2e", 0.6118, 0.25, 0.3247], ["P", "4f", 0.1194, 0.505, 0.3112], ["P", "4f", 0.3259, 0.5131, 0.9819]], "relaxed_in": "r²SCAN", "starting_structure": "a guess, made by putting other elements into another crystal's structure, and relaxing or resizing it with learned potentials"}, "ground_state": {"method": "r²SCAN", "program": "our DFT code", "energy_above_hull_meV_per_atom": 6, "magnetic_order": "none"}, "notes_on_the_results": {"notes": ["Part of Ge 4p lies far down, among the s bands, which pull its lower mark down to −11.2 eV, and can pull its centre too, which comes out at −5.23 eV, so neither is given as a value.", "The remaining notes are on the crystal's structure and ground state.", "At its size, the gap in r²SCAN is typically 20 to 40% too narrow, by our tests, and can be under half the real one."]}, "run_times": {"this_property": ["Our DFT code, r²SCAN single point with density of states (26 atoms, 60 k-points, 432-point k-mesh for the density of states): 57 s on 16 vCPUs (Intel Xeon)."]}}